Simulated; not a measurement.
{"formula": "Fr2Au2P2Se6", "space_group": "C2/m", "property": "Bader charges", "method": {"name": "r²SCAN+rVV10, with Bader's analysis of the density", "program": "our DFT code", "known_error": "In our tests on over 100 crystals, our DFT code's and VASP's mean charges of an element differed by 0.01 e in the median, and by about 0.3 e at most, in perchlorates, where our DFT code's match a calculation with all the electrons."}, "notes": ["Sites are numbered by element in the order of the structure's list, and are given only where an element's atoms differ by 0.05 e or more.", "A Bader charge is not an oxidation state: in a salt it's usually smaller, and in an alloy it also counts how the atoms share the space.", "Our own script averages the atoms' charges, and gives any maximum of the density on a bond between two like atoms of a non-metal or metalloid to those atoms.", "The values leave out spin–orbit coupling.", "The remaining notes are on the crystal's structure and ground state.", "Nearly all the compounds of Fr from which the hull is built are copies of like elements' compounds, so a missing competing phase is likelier than usual.", "The gap in r²SCAN+rVV10 is typically 20 to 30% too narrow, by our tests."], "values": {"mean_charges_e": {"Fr": 0.82, "Au": -0.04, "P": 0.42, "Se": -0.4}, "charges_of_unlike_sites_e": {"Se1": -0.51, "Se2": -0.34}, "mean_basin_volumes_Å3": {"Fr": 40.4, "Au": 31.9, "P": 14.8, "Se": 32.5}}, "structure": {"cell": {"a": 12.886, "b": 7.52, "c": 8.218, "beta": 111.84}, "sites": [["Fr", "4i", 0.2059, 0, 0.7452], ["Au", "4g", 0, 0.259, 0], ["P", "4i", 0.4718, 0, 0.3518], ["Se", "4i", 0.2935, 0, 0.2345], ["Se", "8j", 0.0589, 0.2538, 0.3149]], "relaxed_in": "r²SCAN+rVV10", "starting_structure": "a guess, made by putting other elements into another crystal's structure, with its cell estimated from like compounds, by learned potentials and a fit to DFT's volumes"}, "ground_state": {"method": "r²SCAN+rVV10", "program": "our DFT code", "energy_above_hull_meV_per_atom": 0, "magnetic_order": "none"}, "run_times": {"this_property": ["Our DFT code, r²SCAN+rVV10 single point with Bader charges (12 atoms, 100 k-points): 26 s on 16 vCPUs (AMD EPYC)."]}}